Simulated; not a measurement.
{"material": "Pm-3m Ti₃AlN(110) on Pnma LaRhO₃(001)", "family": "metals on semiconductors and insulators", "design": {"substrate": "LaRhO3", "film": "Ti3AlN", "fit": 1}, "method": "One abrupt interface between two stoichiometric slabs in vacuum, at 0 K, with the film strained to the substrate. Indices are on the axes of each space group's standard setting. Each crystal was relaxed beforehand in r²SCAN+rVV10 in VASP. The learned potential PET-MAD ranked its faces and endings, and with D3 chose the arrangement, and but for magnetic metals and some other magnets set the film's thinning and inner displacements and each slab's far face, which DFT holds as they are. r²SCAN+rVV10 in our DFT code (PAW, 480 eV, dipole correction) relaxed up to 6 Å on each side of the interface, and the same atoms of each slab alone, for up to three pairs of endings. The values are those of the pair with the highest work of separation less the cost of its two cuts, which is the potential's less what the bare slabs gain in DFT. Band edges are those of the unstrained bulk crystals in HSE06, plus any spin–orbit shift from r²SCAN in VASP, lined up by the atoms' potentials in each slab's middle, and followed to the interface along any field there.", "check_against_measurements": {"summary": "The barriers were compared with published measurements on 249 pairs, whatever face was measured and with a pair's two barriers related by its measured gap, and were 0.45 eV off for electrons and 0.53 for holes (root mean square), with the largest misses on wide gaps. Their differences between two substrates under one metal beat predicting none, though for electrons only narrowly without the gaps of over 5 eV, but those between two metals on one substrate didn't: they were 0.44 eV off against 0.38, though 70% of those measured at 0.2 eV or more had the right sign. The works were compared with those of 62 pairs, mostly from liquid drops on ceramics or glass and then raised by 28% (the median by which the solid metals' calculated surface energies exceed their liquids' measured surface tensions), and were 0.76 J/m² too high on average, most of all on nitrides, SiC and diamond, and their differences were worse than predicting none (1.04 against 0.54 J/m²). The dipole is unchecked. Where two metals' barriers were calculated to differ by 0.65 eV or more, the measured difference was typically a third of that, so a ranking of metals is the calculation's, and may not hold in real contacts. The 25 electron barriers that were calculated at 0.6 eV or less, with 1.5 eV or more for holes, were 0.5 eV too low on average. About a fifth of the library was added after this comparison: most of its magnets, ordered alloys and semimetals, every crystal of over 24 atoms, and those with Pr, Nd or a noble gas. Eleven electron barriers with those metals, seven of them Cr's, were then 0.77 eV off, or 0.43 without Cr on BN, which was 2.2 eV too low. Three more were stopped unfinished.", "properties": {"electron barrier": {"bar": "missed, with an error in a change of substrate of 0.63 eV, against a bar of 0.40 and 1.31 for predicting no change", "least_change_taken_as_resolved": "0.65 eV"}, "hole barrier": {"bar": "missed, with an error in a change of substrate of 0.80 eV, against a bar of 0.40 and 1.71 for predicting no change", "least_change_taken_as_resolved": "0.8 eV"}}, "failed": {"a barrier's change between two metals on one substrate": "an error of 0.44 eV, against a bar of 0.40 and 0.38 for predicting no change", "work of separation": "an error in a change of 1.04 J/m², against a bar of 0.45 and 0.54 for predicting no change"}}, "known_limit": "Against measurements of liquid metals on crystals with a gap, this method's works of separation did worse than predicting no change. They are those of ideal, clean faces, and can be many times the measured ones, above all on diamond, SiC and nitrides.", "warnings": ["Nothing tests how far the two crystals would react in time, or whether this interface could be grown. Other faces, endings or oxygen contents can give very different values."], "caution": "Some of these results are doubtful; see the notes after them.", "substrate": {"formula": "LaRhO3", "space_group": "Pnma", "lattice_lengths_A": [5.721, 7.881, 5.514], "face": "(001)", "cells_in_the_ending": 1, "outer_planes_before_relaxing": "O₂, O at 0.5 Å, La₂Rh₂ at 1.1 Å, O at 1.6 Å", "on_the_relaxed_bare_face": "each element's outermost atom lies at a depth of 0.0 Å for O, 0.8 Å for La and 1.0 Å for Rh", "hse06_gap_eV": 2.15, "r2scan_rvv10_gap_without_spin_orbit_coupling_eV": 0.87, "spin_orbit_coupling_included": true, "bare_ionisation_energy_eV": 5.56, "bare_electron_affinity_eV": 3.41}, "film": {"formula": "Ti3AlN", "space_group": "Pm-3m", "lattice_lengths_A": [4.11, 4.11, 4.11], "face": "(110)", "cells_in_the_ending": 1, "outer_planes_before_relaxing": "Ti₂, TiAlN at 1.5 Å, Ti₂ at 2.9 Å", "on_the_relaxed_bare_face": "each element's outermost atom lies at a depth of 0.0 Å for Ti, 1.0 Å for Al and 1.4 Å for N", "note": "The lattice lengths are the unstrained crystal's, and the bare levels the strained film's.", "bare_work_function_eV": 4.13}, "fit": "2 cells of Ti₃AlN(110) on 1 of LaRhO₃(001), with [1-10] along [100], in 45.1 Å² and 120 atoms; the film is strained by −1.6% and −4.1% in the plane and +3.1% along its normal", "values": {"electron_barrier_eV": 1.15, "hole_barrier_eV": 0.99, "work_of_separation_J_per_m2": 5.29, "shortest_distance_across_A": 1.86, "interface_dipole_eV": -0.43}, "standard_errors": {}, "definitions": {"electron_barrier_eV": "The substrate's conduction edge less the Fermi level.", "hole_barrier_eV": "The Fermi level less the substrate's valence edge.", "work_of_separation_J_per_m2": "The energy to part the interface into two relaxed slabs, with the film still strained.", "shortest_distance_across_A": "The shortest distance between an atom of the substrate and one of the film.", "interface_dipole_eV": "How far joining raises the film's levels against the substrate's, from where a common vacuum level puts them."}, "search": ["the learned potential PET-MAD, with D3's dispersion, relaxed 32 placings of 3 pairs of endings, and has a work of separation of 5.43 J/m² for this one", "LaRhO₃ ends, before relaxing and in one cell of its face, in O₂, O at 0.5 Å, La₂Rh₂ at 1.1 Å, O at 1.6 Å", "Ti₃AlN ends, before relaxing and in one cell of its face, in Ti₂, TiAlN at 1.5 Å, Ti₂ at 2.9 Å"], "other_endings": ["in the same DFT with Ti₃AlN ending in Ti, TiAlN at 1.5 Å, Ti₂ at 2.9 Å (the cut goes through a plane of Ti₂, and leaves it partly filled, with Ti), which ranks 1.05 J/m² behind: electron barrier 0.33 eV, hole barrier 1.82 eV, dipole −0.67 eV and work of separation 4.37 J/m², with a bare work function of 3.07 eV for Ti₃AlN and Ti–O nearest across (its joined cell's furthest atom, of Ti, moved 0.51 Å; less sure, for a field in a slab and states deep in a bare slab's gap)", "in the same DFT with Ti₃AlN ending in TiAlN, Ti₂ at 1.5 Å, TiAlN at 2.9 Å, which ranks 1.53 J/m² behind: electron barrier 1.22 eV, hole barrier 0.93 eV, dipole −1.12 eV and work of separation 3.84 J/m², with a bare work function of 3.51 eV for Ti₃AlN and Al–O nearest across (its joined cell's furthest atom, of O, moved 1.04 Å; less sure, for charge in r²SCAN's own bands, states deep in a bare slab's gap and the start of a reaction or of mixing)"], "bonding": "shortest distance across 1.86 Å (Ti–O, the film's atom first); contacts within 1.17 times their covalent radii and 0.7 Å of both atoms' shortest: Ti–O 13.3 per nm² at 1.86–2.10 Å, Ti–Rh 8.9 per nm² at 2.29–2.40 Å", "structure": {"cell_A": [[5.721, 0.0, 0.0], [0.0, 7.881, 0.0], [0.0, 0.0, 48.0]], "symbols": "O O O La Rh Rh La O O O O O O La Rh Rh La O O O O O O La Rh Rh La O O O O O O La Rh Rh La O O O O O O La Rh Rh La O O O O O O La Rh Rh La O O O O O O La Rh Rh La O O O O O O La Rh Rh La O O O Ti Al N Ti Ti Ti Al N Ti Ti Ti Al N Ti Ti Ti Al N Ti Ti Ti Al N Ti Ti Ti Al N Ti Ti Ti Al N Ti Ti Ti Al N Ti Ti", "substrate_atoms": 80, "positions_from_the_learned_potential_A": [[0.98, 4.11, 7.3], [0.98, 7.74, 7.3], [2.73, 1.98, 7.81], [5.54, 5.93, 8.1], [2.68, 0.03, 8.31], [2.68, 3.93, 8.32], [0.28, 1.98, 8.12], [3.07, 5.92, 8.52], [4.54, 3.58, 9.27], [4.55, 0.38, 9.27], [1.72, 3.55, 10.01], [1.75, 0.35, 10.03], [0.17, 5.91, 10.39], [3.26, 1.97, 10.87], [5.71, 0.0, 10.95], [5.71, 3.94, 10.95], [2.56, 5.91, 10.99], [5.59, 1.97, 11.51], [4.0, 4.34, 12.04], [4.01, 7.48, 12.04], [1.15, 4.33, 12.64], [1.15, 7.49, 12.64], [2.73, 1.97, 13.18], [5.37, 5.91, 13.63], [2.86, 0.0, 13.72], [2.86, 3.94, 13.72], [0.35, 1.97, 13.8], [2.99, 5.91, 14.25], [4.57, 3.55, 14.79], [4.57, 0.39, 14.79], [1.71, 3.55, 15.39], [1.71, 0.39, 15.39], [0.13, 5.91, 15.94], [3.21, 1.97, 16.39], [0.0, 0.0, 16.47], [0.0, 3.94, 16.47], [2.51, 5.91, 16.56], [5.59, 1.97, 17.01], [4.01, 4.33, 17.55], [4.01, 7.49, 17.55], [1.15, 4.33, 18.15], [1.15, 7.49, 18.15], [2.73, 1.97, 18.69], [5.37, 5.91, 19.15], [2.86, 0.0, 19.23], [2.86, 3.94, 19.23], [0.35, 1.97, 19.31], [2.99, 5.91, 19.77], [4.57, 3.55, 20.31], [4.57, 0.39, 20.31], [1.71, 3.55, 20.91], [1.71, 0.39, 20.91], [0.13, 5.91, 21.45], [3.21, 1.97, 21.9], [0.0, 0.0, 21.99], [0.0, 3.94, 21.99], [2.51, 5.91, 22.07], [5.59, 1.97, 22.52], [4.01, 4.33, 23.06], [4.01, 7.49, 23.06], [1.08, 4.36, 23.67], [1.09, 7.46, 23.66], [2.61, 1.97, 24.22], [5.49, 5.91, 24.88], [2.83, 0.0, 24.71], [2.83, 3.94, 24.71], [0.23, 1.97, 24.84], [3.02, 5.91, 25.25], [4.44, 3.65, 25.89], [4.44, 0.3, 25.89], [1.59, 3.64, 26.33], [1.59, 0.3, 26.33], [0.42, 5.91, 27.52], [3.08, 1.97, 27.1], [0.23, 7.8, 28.19], [0.22, 4.02, 28.19], [2.79, 5.92, 27.5], [5.11, 1.98, 28.55], [3.04, 3.86, 28.89], [3.05, 0.1, 28.88], [2.97, 1.97, 40.7], [0.11, 1.97, 40.33], [2.97, 3.94, 40.43], [1.51, 3.94, 39.07], [4.43, 3.94, 39.07], [0.11, 1.97, 37.46], [2.98, 1.97, 37.51], [0.12, 3.94, 37.53], [4.41, 3.94, 36.03], [1.54, 3.94, 36.03], [2.96, 1.97, 34.48], [0.11, 1.97, 34.6], [2.98, 3.95, 34.5], [1.49, 4.16, 33.05], [4.35, 4.18, 32.94], [0.16, 1.97, 31.99], [2.99, 1.97, 31.81], [0.11, 3.95, 31.5], [4.55, 3.41, 29.95], [1.62, 3.66, 30.09], [2.97, 5.91, 40.7], [0.11, 5.91, 40.33], [2.97, 0.0, 40.43], [1.51, 7.88, 39.07], [4.43, 7.88, 39.07], [0.11, 5.91, 37.46], [2.98, 5.91, 37.51], [0.12, 0.0, 37.53], [4.41, 7.88, 36.03], [1.54, 0.0, 36.03], [2.95, 5.91, 34.65], [0.08, 5.91, 34.61], [2.98, 7.88, 34.49], [1.49, 7.67, 33.04], [4.35, 7.64, 32.94], [0.11, 5.91, 30.96], [2.91, 5.91, 31.37], [0.11, 7.88, 31.5], [4.56, 0.55, 29.94], [1.63, 0.28, 30.09]], "relaxed_positions_A": [[0.98, 4.11, 7.3], [0.98, 7.74, 7.3], [2.73, 1.98, 7.81], [5.54, 5.93, 8.1], [2.68, 0.03, 8.31], [2.68, 3.93, 8.32], [0.28, 1.98, 8.12], [3.07, 5.92, 8.52], [4.54, 3.58, 9.27], [4.55, 0.38, 9.27], [1.72, 3.55, 10.01], [1.75, 0.35, 10.03], [0.17, 5.91, 10.39], [3.26, 1.97, 10.87], [5.71, 0.0, 10.95], [5.71, 3.94, 10.95], [2.56, 5.91, 10.99], [5.59, 1.97, 11.51], [4.0, 4.34, 12.04], [4.01, 7.48, 12.04], [1.15, 4.33, 12.64], [1.15, 7.49, 12.64], [2.73, 1.97, 13.18], [5.37, 5.91, 13.63], [2.86, 0.0, 13.72], [2.86, 3.94, 13.72], [0.35, 1.97, 13.8], [2.99, 5.91, 14.25], [4.57, 3.55, 14.79], [4.57, 0.39, 14.79], [1.71, 3.55, 15.39], [1.71, 0.39, 15.39], [0.13, 5.91, 15.94], [3.21, 1.97, 16.39], [0.0, 0.0, 16.47], [0.0, 3.94, 16.47], [2.51, 5.91, 16.56], [5.59, 1.97, 17.01], [4.01, 4.33, 17.55], [4.01, 7.49, 17.55], [1.15, 4.33, 18.15], [1.15, 7.49, 18.15], [2.73, 1.97, 18.69], [5.37, 5.91, 19.15], [2.86, 0.0, 19.23], [2.86, 3.94, 19.23], [0.35, 1.97, 19.31], [2.99, 5.91, 19.77], [4.57, 3.55, 20.31], [4.57, 0.39, 20.31], [1.71, 3.55, 20.91], [1.71, 0.39, 20.91], [0.13, 5.91, 21.45], [3.21, 1.97, 21.9], [0.0, 0.0, 21.99], [0.0, 3.94, 21.99], [2.51, 5.91, 22.07], [5.59, 1.97, 22.52], [4.01, 4.33, 23.06], [4.01, 7.49, 23.06], [1.1, 4.35, 23.67], [1.1, 7.47, 23.67], [2.62, 1.97, 24.25], [5.48, 5.91, 24.87], [2.84, -0.0, 24.71], [2.84, 3.94, 24.71], [0.23, 1.97, 24.82], [3.02, 5.91, 25.23], [4.47, 3.65, 25.91], [4.47, 0.3, 25.91], [1.6, 3.7, 26.33], [1.6, 0.24, 26.33], [0.3, 5.91, 27.52], [3.06, 1.97, 27.06], [0.1, 7.83, 28.17], [0.1, 4.0, 28.17], [2.68, 5.91, 27.47], [5.05, 1.97, 28.57], [2.94, 3.8, 28.89], [2.94, 0.14, 28.89], [2.93, 1.97, 40.76], [0.07, 1.97, 40.39], [2.94, 3.94, 40.48], [1.48, 3.94, 39.13], [4.39, 3.94, 39.12], [0.08, 1.97, 37.52], [2.94, 1.97, 37.57], [0.08, 3.94, 37.59], [4.37, 3.94, 36.08], [1.51, 3.94, 36.09], [2.93, 1.97, 34.47], [0.08, 1.97, 34.63], [2.93, 3.94, 34.55], [1.45, 4.19, 33.08], [4.32, 4.21, 33.0], [0.08, 1.97, 31.99], [2.93, 1.97, 31.81], [0.04, 3.93, 31.51], [4.47, 3.45, 29.94], [1.52, 3.68, 30.09], [2.93, 5.91, 40.76], [0.07, 5.91, 40.39], [2.94, 0.0, 40.48], [1.48, 7.88, 39.13], [4.39, 7.88, 39.12], [0.08, 5.91, 37.52], [2.94, 5.91, 37.57], [0.08, 0.0, 37.59], [4.37, 7.88, 36.08], [1.51, 0.0, 36.09], [2.91, 5.91, 34.72], [0.05, 5.91, 34.67], [2.93, 7.88, 34.55], [1.45, 7.63, 33.08], [4.32, 7.62, 33.0], [0.07, 5.91, 31.07], [2.87, 5.91, 31.38], [0.04, 7.89, 31.51], [4.47, 0.49, 29.94], [1.52, 0.26, 30.09]], "largest_force_eV_per_A": 0.035}, "notes_on_the_results": {"warnings": ["The slab of LaRhO₃ carries a field, by which its levels are put 0.12 eV higher at the interface than in its middle. The values are less sure for that.", "Alone, the slab of LaRhO₃ has states deep in its gap, as a face that isn't fully reconstructed does. Its bare levels, the dipole and the work may therefore be far from a real surface's, and so may the line-up where the crystals hardly bond.", "The joined cell has rearranged, moving an atom of O in LaRhO₃ by 1.2 Å, and another search could end elsewhere.", "The crystals have begun to react or mix, and the values include that. These atoms have lost at least half of their shortest bonds to their own crystal, and are bonded to the other: 2 O of LaRhO₃ (from Rh to Ti)."]}, "run_times": ["structure search with the learned potential PET-MAD and D3 (120 atoms): 318 s on 16 vCPUs (AMD EPYC).", "r²SCAN+rVV10 potentials and edges of a bulk crystal in our DFT code (20 atoms): 6 s on 16 vCPUs (AMD EPYC).", "HSE06 band edges of a bulk crystal in our DFT code (20 atoms): 7 s on 60 vCPUs (AMD EPYC).", "r²SCAN+rVV10 relaxation of a slab in our DFT code, 7 runs (40 to 120 atoms): 54 to 610 s each on 16 vCPUs (AMD EPYC, Intel Xeon).", "r²SCAN+rVV10 single point of a slab in our DFT code, 7 runs (40 to 120 atoms): 26 to 530 s each on 16 vCPUs (AMD EPYC)."]}